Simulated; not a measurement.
{"formula": "Gd4Zr3O12", "space_group": "P1", "property": "magnetic ground state among collinear orders", "method": {"name": "r²SCAN", "program": "dft", "known_error": "On compounds whose moments are Gd's in our tests, it told rightly whether a magnet has a net moment or is an antiferromagnet in 74 of 88, and gave a net moment to 14 of the 68 antiferromagnets. Its competing phases and elements may have used one too. Put on one zero, their energies agreed within 0.13 meV per atom in nine of ten, but about one magnetic run in fifty ended in another state."}, "notes": ["The moments are spins alone, and a site's is that within a sphere whose radius is about 0.4 of its atom's shortest bond.", "A label such as Gd1 counts that element's sites, in the structure's order.", "The gap in r²SCAN is typically 20 to 30% too narrow, by our tests."], "caution": "Some of these results are doubtful; see the notes after them.", "values": {"magnetic_order": "ferrimagnetic", "kind_of_order_is_decided_in_this_method": true, "net_moment_μB_per_formula_unit": 0.0, "site_moments_μB": {"Gd1": 6.83, "Gd2": -6.84, "Gd3": 6.83, "Gd4": -6.83}, "list_of_orders": [{"order": "spins opposed in all of the Gd1–Gd4 pairs at 3.53 Å, all of the Gd1–Gd3 pairs at 3.56 Å, all of the Gd2–Gd3 pairs at 3.58 Å and all at 3.63 Å", "energy_meV_per_magnetic_atom": -2.5}, {"order": "spins opposed in all of the Gd1–Gd4 pairs at 3.53 Å, all of the Gd1–Gd3 pairs at 3.56 Å, none of the Gd2–Gd3 pairs at 3.58 Å and none at 3.63 Å", "energy_meV_per_magnetic_atom": -2.5}, {"order": "spins opposed in all of the Gd1–Gd4 pairs at 3.53 Å, none of the Gd1–Gd3 pairs at 3.56 Å, all of the Gd2–Gd3 pairs at 3.58 Å and none at 3.63 Å", "energy_meV_per_magnetic_atom": -2.4}, {"order": "the ground state's order (spins opposed in all of the Gd1–Gd4 pairs at 3.53 Å, none of the Gd1–Gd3 pairs at 3.56 Å, all of the Gd2–Gd3 pairs at 3.58 Å and all at 3.63 Å)", "energy_meV_per_magnetic_atom": -2.4}, {"order": "parallel spins", "energy_meV_per_magnetic_atom": 0}]}, "structure": {"cell": {"a": 6.436, "b": 6.451, "c": 6.45, "alpha": 98.64, "beta": 99.85, "gamma": 99.16}, "sites": [["Gd", "1a", 0, 0, 0], ["Gd", "1a", 0.0926, 0.558, 0.254], ["Gd", "1a", 0.5329, 0.3015, 0.1723], ["Gd", "1a", 0.6974, 0.8347, 0.4734], ["Zr", "1a", 0.2514, 0.0898, 0.5564], ["Zr", "1a", 0.3866, 0.6921, 0.8578], ["Zr", "1a", 0.7775, 0.3944, 0.7242], ["O", "1a", 0.0728, 0.6033, 0.895], ["O", "1a", 0.2147, 0.2568, 0.302], ["O", "1a", 0.322, 0.7774, 0.5518], ["O", "1a", 0.3385, 0.0048, 0.9349], ["O", "1a", 0.4441, 0.3763, 0.7714], ["O", "1a", 0.4631, 0.6404, 0.1716], ["O", "1a", 0.5698, 0.1387, 0.4783], ["O", "1a", 0.7074, 0.7452, 0.8079], ["O", "1a", 0.8141, 0.5067, 0.4468], ["O", "1a", 0.8194, 0.2851, 0.0212], ["O", "1a", 0.9794, 0.1396, 0.6794], ["O", "1a", 0.988, 0.8807, 0.3076]], "relaxed_in": "r²SCAN", "starting_structure": "a guess, made by putting other elements into another crystal's structure, and relaxing or resizing it with learned potentials"}, "ground_state": {"method": "r²SCAN", "program": "dft", "energy_above_hull_meV_per_atom": 10}, "notes_on_the_results": {"notes": ["By their coarse meshes of k-points, the list's energies can be several meV off.", "The crystal lies 10 meV per atom above another structure of this formula, one built by analogy with a form of Y₄Zr₃O₁₂, in space group P-1.", "Its opposed Gd moments are equal, as in an antiferromagnet, and it counts as ferrimagnetic only because no symmetry relates their sites. Spins are opposed in all of the Gd1–Gd4 pairs at 3.53 Å and in none of the Gd1–Gd3 pairs at 3.56 Å.", "No state is clearly lower than this one, of those found from 33 collinear starts. The list's distances and energies, per Gd, are from rougher runs with fewer k-points, on the structure relaxed from parallel spins. With the full k-points, and relaxed only where that promised a gain, this state lies 2.4 meV per Gd below parallel spins. Relaxing this order promised next to no gain, so its structure is the one to which the parallel start relaxed. The list leaves out further states, from −2.4 up."]}}